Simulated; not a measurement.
{"series": "Local modes of B on a site of Si paired with another defect, in 4H-SiC", "what_changes": "the partner, with the pair's charge", "about": "These values are gathered from the members' own records, and the series may have further members that aren't given here. A pair of members is compared in the methods that have both. The methods disagree on it if two put it in opposite orders, each by more than any stated margin, and it's otherwise too close to tell if one is within that margin. Signs are counted likewise. A percentage is null where the mean size is within the margin. Agreement between methods doesn't show that they're right.", "quantities": [{"quantity": "the harmonic wavenumber of the highest local vibrational mode of the defect's light atoms and their neighbours, in cm⁻¹", "methods_and_checks": ["Plane-wave PAW DFT in VASP, by finite displacements, in cells of 64 to 224 sites. Each method relaxes the defect itself, on one fixed lattice. A mode counts as local only outside the host's phonon bands, so a defect with none may still vibrate faster than one whose mode lies in a gap between them. Another method's value is for the mode that is highest in r²SCAN, though it may not be that method's own highest. It's r²SCAN's value times their ratio, which may be from a smaller cell or fewer k-points. A small v is a vacancy. For modes of heavier atoms, r²SCAN passed a check against 45 measured lines in semiconductors, with none in an oxide. It found no mode for one. Its harmonic values of the rest were 2.0% off on average and 9% at worst, and its changes between defects in one host were 8% off, with the right sign in 269 of the 270 that were over 3%. HSE06 was about 2% off, and PBEsol and RPBE 3 to 4% too low."], "members": [{"member": "B_Si–v_C(+1)", "note": "In r²SCAN it lies in the gap between the host's phonon bands, from 627 to 740 cm⁻¹. It's mostly a motion of the atoms about the light ones.", "r²SCAN": 692.0, "HSE06": 696.0, "PBEsol": 683.0, "RPBE": 686.0}, {"member": "B_Si–v_C(-1)", "note": "In r²SCAN it lies in the gap between the host's phonon bands, from 627 to 740 cm⁻¹. It's mostly a motion of the atoms about the light ones.", "r²SCAN": 707.0, "HSE06": 712.0, "PBEsol": 699.0, "RPBE": 702.0}, {"member": "B_Si–v_C(0)", "note": "In r²SCAN it lies in the gap between the host's phonon bands, from 627 to 740 cm⁻¹. It's mostly a motion of the atoms about the light ones.", "r²SCAN": 713.0, "HSE06": 718.0, "PBEsol": 703.0, "RPBE": 707.0}, {"member": "B_Si–Be_Si(-1)", "note": "In r²SCAN it lies 2% above the host's phonon bands, but so near them that the longest longitudinal optical waves, which the cell lacks, may reach it. The light atom with the largest share is B (43%), which is nearest to C at 1.60 Å and C at 1.71 Å.", "r²SCAN": 976.0, "HSE06": 1020.0, "PBEsol": 958.0, "RPBE": 957.0}, {"member": "B_Si–B_Si(-1)", "note": "In r²SCAN it lies in the gap between the host's phonon bands, from 627 to 740 cm⁻¹. It's mostly a motion of the atoms about the light ones.", "r²SCAN": 718.0, "HSE06": 725.0}, {"member": "B_Si–B_Si(0)", "note": "In r²SCAN it lies 1% above the host's phonon bands, but so near them that the longest longitudinal optical waves, which the cell lacks, may reach it. The light atom with the largest share is B (42%), which is nearest to C at 1.60 Å and C at 1.71 Å.", "r²SCAN": 970.0, "HSE06": 1010.0, "PBEsol": 952.0, "RPBE": 954.0}, {"member": "B_Si–C_i(-1)", "note": "In r²SCAN it lies 37% above the host's phonon bands. The light atom with the largest share is B (50%), which is nearest to C at 1.48 Å and C at 1.58 Å.", "r²SCAN": 1309.0, "HSE06": 1322.0, "PBEsol": 1277.0, "RPBE": 1283.0}, {"member": "B_Si–N_C(0)", "note": "In r²SCAN no such mode was found."}, {"member": "B_Si–O_C(+1)", "note": "In r²SCAN it lies in the gap between the host's phonon bands, from 627 to 740 cm⁻¹. It's mostly a motion of the atoms about the light ones.", "r²SCAN": 700.0, "HSE06": 705.0, "PBEsol": 691.0, "RPBE": 697.0}, {"member": "B_Si–O_C(0)", "note": "In r²SCAN it lies in the gap between the host's phonon bands, from 627 to 740 cm⁻¹. It's mostly a motion of the atoms about the light ones.", "r²SCAN": 711.0, "HSE06": 719.0, "PBEsol": 707.0, "RPBE": 711.0}, {"member": "B_Si–O_i(0)", "note": "In r²SCAN it lies 28% above the host's phonon bands. The light atom with the largest share is B (51%), which is nearest to O at 1.37 Å and C at 1.59 Å.", "r²SCAN": 1226.0, "HSE06": 1260.0, "PBEsol": 1200.0, "RPBE": 1189.0}, {"member": "B_Si–F_C(+2)", "note": "In r²SCAN it lies in the gap between the host's phonon bands, from 627 to 740 cm⁻¹. It's mostly a motion of the atoms about the light ones.", "r²SCAN": 699.0, "HSE06": 704.0, "PBEsol": 693.0, "RPBE": 699.0}, {"member": "B_Si–F_C(0)", "note": "In r²SCAN it lies in the gap between the host's phonon bands, from 627 to 740 cm⁻¹. It's mostly a motion of the atoms about the light ones.", "r²SCAN": 719.0, "HSE06": 724.0, "PBEsol": 708.0, "RPBE": 712.0}, {"member": "B_Si–Mg_Si(-1)", "note": "In r²SCAN it lies in the gap between the host's phonon bands, from 627 to 740 cm⁻¹. It's mostly a motion of the atoms about the light ones. Its spin is undecided.", "r²SCAN": 706.0, "HSE06": 720.0, "PBEsol": 711.0, "RPBE": 714.0}, {"member": "B_Si–Mg_Si(-2)", "note": "In r²SCAN it lies in the gap between the host's phonon bands, from 627 to 740 cm⁻¹. It's mostly a motion of the atoms about the light ones.", "r²SCAN": 702.0, "HSE06": 717.0, "PBEsol": 706.0, "RPBE": 710.0}, {"member": "B_Si–Mg_Si(0)", "note": "In r²SCAN it lies in the gap between the host's phonon bands, from 627 to 740 cm⁻¹. It's mostly a motion of the atoms about the light ones. Its spin is undecided.", "r²SCAN": 702.0, "HSE06": 720.0, "PBEsol": 703.0, "RPBE": 708.0}, {"member": "Al_Si–B_Si(-1)", "note": "In r²SCAN it lies 2% above the host's phonon bands, but so near them that the longest longitudinal optical waves, which the cell lacks, may reach it. The light atom with the largest share is B (39%), which is nearest to C at 1.60 Å and C at 1.66 Å.", "r²SCAN": 972.0, "HSE06": 996.0}, {"member": "Al_Si–B_Si(0)", "note": "In r²SCAN it lies in the gap between the host's phonon bands, from 627 to 740 cm⁻¹. It's mostly a motion of the atoms about the light ones. Its form may be metastable in r²SCAN.", "r²SCAN": 711.0, "HSE06": 729.0}, {"member": "B_Si–P_Si(0)", "note": "In r²SCAN it lies in the gap between the host's phonon bands, from 627 to 740 cm⁻¹. It's mostly a motion of the atoms about the light ones.", "r²SCAN": 719.0, "HSE06": 725.0, "PBEsol": 710.0, "RPBE": 717.0}, {"member": "B_Si–S_C(+1)", "note": "In r²SCAN no such mode was found."}, {"member": "B_Si–S_C(0)", "note": "In r²SCAN no such mode was found."}, {"member": "B_Si–Cl_C(+1)", "note": "In r²SCAN no such mode was found."}, {"member": "B_Si–Cl_C(+2)", "note": "In r²SCAN no such mode was found."}, {"member": "B_Si–Cl_C(-1)", "note": "In r²SCAN no such mode was found."}, {"member": "B_Si–Cl_C(0)", "note": "In r²SCAN no such mode was found."}, {"member": "B_Si–Sc_Si(-1)", "note": "In r²SCAN it lies in the gap between the host's phonon bands, from 627 to 740 cm⁻¹. The light atom with the largest share is B (16%), which is nearest to C at 1.69 Å and C at 1.74 Å.", "r²SCAN": 711.0, "HSE06": 728.0, "PBEsol": 716.0, "RPBE": 720.0}, {"member": "B_Si–Sc_Si(0)", "note": "In r²SCAN it lies 2% above the host's phonon bands, but so near them that the longest longitudinal optical waves, which the cell lacks, may reach it. The light atom with the largest share is B (35%), which is nearest to C at 1.61 Å and C at 1.67 Å.", "r²SCAN": 974.0, "HSE06": 987.0, "PBEsol": 967.0, "RPBE": 972.0}, {"member": "B_Si–V_Si(-1)", "note": "In r²SCAN it lies in the gap between the host's phonon bands, from 627 to 740 cm⁻¹. It's mostly a motion of the atoms about the light ones.", "r²SCAN": 720.0, "HSE06": 731.0, "PBEsol": 719.0, "RPBE": 718.0}, {"member": "B_Si–Ga_Si(-1)", "note": "In r²SCAN it lies in the gap between the host's phonon bands, from 627 to 740 cm⁻¹. The light atom with the largest share is B (12%), which is nearest to C at 1.68 Å and C at 1.75 Å.", "r²SCAN": 692.0, "HSE06": 707.0, "PBEsol": 686.0, "RPBE": 690.0}, {"member": "B_Si–Ga_Si(0)", "note": "In r²SCAN it lies in the gap between the host's phonon bands, from 627 to 740 cm⁻¹. It's mostly a motion of the atoms about the light ones.", "r²SCAN": 698.0, "HSE06": 709.0, "PBEsol": 673.0, "RPBE": 677.0}], "agreement": {"margin": 10.0, "all methods": {"on_each_member's_sign": {"agree": 23, "disagree": 0}, "on_each_pair's_order": {"agree": 153, "disagree": 2, "too_close_to_tell": 98}}, "HSE06 against r²SCAN": {"on_each_member's_sign": {"agree": 23, "disagree": 0}, "on_each_pair's_order": {"agree": 159, "disagree": 0, "too_close_to_tell": 94}, "mean_difference": 14.7, "mean_absolute_difference_as_percent_of_the_mean_size": 1.8, "mean_absolute_difference_in_changes_between_members_as_percent_of_their_mean_size": 7.2}, "PBEsol against r²SCAN": {"on_each_member's_sign": {"agree": 20, "disagree": 0}, "on_each_pair's_order": {"agree": 119, "disagree": 0, "too_close_to_tell": 71}, "mean_difference": -9.2, "mean_absolute_difference_as_percent_of_the_mean_size": 1.3, "mean_absolute_difference_in_changes_between_members_as_percent_of_their_mean_size": 6.9}, "RPBE against r²SCAN": {"on_each_member's_sign": {"agree": 20, "disagree": 0}, "on_each_pair's_order": {"agree": 116, "disagree": 0, "too_close_to_tell": 74}, "mean_difference": -6.15, "mean_absolute_difference_as_percent_of_the_mean_size": 1.2, "mean_absolute_difference_in_changes_between_members_as_percent_of_their_mean_size": 7.9}}}]}